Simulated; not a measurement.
{"material": "Fm-3m HoAs(100) on P2₁3 RuSi(100)", "family": "metals on semiconductors and insulators", "design": {"substrate": "RuSi", "film": "HoAs", "fit": 1}, "method": "One abrupt interface between two stoichiometric slabs in vacuum, at 0 K, with the film strained to the substrate. Indices are on the axes of each space group's standard setting. Each crystal was relaxed beforehand in r²SCAN+rVV10 in VASP. The learned potential PET-MAD ranked its faces and endings, and with D3 chose the arrangement, and but for magnetic metals and some other magnets set the film's thinning and inner displacements and each slab's far face, which DFT holds as they are. r²SCAN+rVV10 in our DFT code (PAW, 480 eV, dipole correction) relaxed up to 6 Å on each side of the interface, and the same atoms of each slab alone, for up to three pairs of endings. The values are those of the pair with the highest work of separation less the cost of its two cuts, which is the potential's less what the bare slabs gain in DFT. Band edges are those of the unstrained bulk crystals in HSE06, plus any spin–orbit shift from r²SCAN in VASP, lined up by the atoms' potentials in each slab's middle, and followed to the interface along any field there.", "check_against_measurements": {"summary": "The barriers were compared with published measurements on 249 pairs, whatever face was measured and with a pair's two barriers related by its measured gap, and were 0.45 eV off for electrons and 0.53 for holes (root mean square), with the largest misses on wide gaps. Their differences between two substrates under one metal beat predicting none, though for electrons only narrowly without the gaps of over 5 eV, but those between two metals on one substrate didn't: they were 0.44 eV off against 0.38, though 70% of those measured at 0.2 eV or more had the right sign. The works were compared with those of 62 pairs, mostly from liquid drops on ceramics or glass and then raised by 28% (the median by which the solid metals' calculated surface energies exceed their liquids' measured surface tensions), and were 0.76 J/m² too high on average, most of all on nitrides, SiC and diamond, and their differences were worse than predicting none (1.04 against 0.54 J/m²). The dipole is unchecked. Where two metals' barriers were calculated to differ by 0.65 eV or more, the measured difference was typically a third of that, so a ranking of metals is the calculation's, and may not hold in real contacts. The 25 electron barriers that were calculated at 0.6 eV or less, with 1.5 eV or more for holes, were 0.5 eV too low on average. About a fifth of the library was added after this comparison: most of its magnets, ordered alloys and semimetals, every crystal of over 24 atoms, and those with Pr, Nd or a noble gas. Eleven electron barriers with those metals, seven of them Cr's, were then 0.77 eV off, or 0.43 without Cr on BN, which was 2.2 eV too low. Three more were stopped unfinished.", "properties": {"electron barrier": {"bar": "missed, with an error in a change of substrate of 0.63 eV, against a bar of 0.40 and 1.31 for predicting no change", "least_change_taken_as_resolved": "0.65 eV"}, "hole barrier": {"bar": "missed, with an error in a change of substrate of 0.80 eV, against a bar of 0.40 and 1.71 for predicting no change", "least_change_taken_as_resolved": "0.8 eV"}}, "failed": {"a barrier's change between two metals on one substrate": "an error of 0.44 eV, against a bar of 0.40 and 0.38 for predicting no change", "work of separation": "an error in a change of 1.04 J/m², against a bar of 0.45 and 0.54 for predicting no change"}}, "known_limit": "Against measurements of liquid metals on crystals with a gap, this method's works of separation did worse than predicting no change. They are those of ideal, clean faces, and can be many times the measured ones, above all on diamond, SiC and nitrides. Where our DFT code holds a lanthanide's 4f shell in the core, it uses pslibrary's PAW files with an added f projector. That projector was set by agreement with VASP, so a repeat in VASP isn't wholly independent.", "warnings": ["The 4f electrons of Ho are held in the core, as for a trivalent atom, by pslibrary's PAW files with an added f projector that was set by agreement with VASP.", "Nothing tests how far the two crystals would react in time, or whether this interface could be grown. Other faces, endings or oxygen contents can give very different values."], "caution": "Some of these results are doubtful; see the notes after them.", "substrate": {"formula": "RuSi", "space_group": "P2_13", "lattice_lengths_A": [4.701, 4.701, 4.701], "face": "(100)", "cells_in_the_ending": 1, "outer_planes_before_relaxing": "RuSi, RuSi at 1.1 Å, RuSi at 2.4 Å", "on_the_relaxed_bare_face": "each element's outermost atom lies at a depth of 0.0 Å for Ru and 0.0 Å for Si", "hse06_gap_eV": 0.7, "r2scan_rvv10_gap_without_spin_orbit_coupling_eV": 0.3, "spin_orbit_coupling_included": true, "bare_ionisation_energy_eV": 4.97, "bare_electron_affinity_eV": 4.27}, "film": {"formula": "HoAs", "space_group": "Fm-3m", "lattice_lengths_A": [5.763, 5.763, 5.763], "face": "(100)", "cells_in_the_ending": 1, "outer_planes_before_relaxing": "HoAs, HoAs at 2.9 Å", "on_the_relaxed_bare_face": "each element's outermost atom lies at a depth of 0.0 Å for As and 0.2 Å for Ho", "note": "The lattice lengths are the unstrained crystal's, and the bare levels the strained film's.", "bare_work_function_eV": 4.08}, "fit": "5 cells of HoAs(100) on 4 of RuSi(100), with [031] along [010], in 88.4 Å² and 200 atoms; the film is strained by +3.2% and +3.2% in the plane and −0.7% along its normal", "values": {"electron_barrier_eV": 0.43, "hole_barrier_eV": 0.26, "work_of_separation_J_per_m2": 2.01, "shortest_distance_across_A": 2.42, "interface_dipole_eV": -0.63}, "standard_errors": {"electron_barrier_eV": 0.2, "hole_barrier_eV": 0.2, "interface_dipole_eV": 0.2}, "definitions": {"electron_barrier_eV": "The substrate's conduction edge less the Fermi level.", "hole_barrier_eV": "The Fermi level less the substrate's valence edge.", "work_of_separation_J_per_m2": "The energy to part the interface into two relaxed slabs, with the film still strained.", "shortest_distance_across_A": "The shortest distance between an atom of the substrate and one of the film.", "interface_dipole_eV": "How far joining raises the film's levels against the substrate's, from where a common vacuum level puts them.", "standard_errors": "Rough allowances for tied endings, a field in a slab, charge in r²SCAN's bands or a semimetal's gap on the k-mesh. They aren't statistical, and leave out the method's own error."}, "search": ["the learned potential PET-MAD, with D3's dispersion, relaxed 32 placings, and has a work of separation of 2.07 J/m² for this one", "RuSi ends, before relaxing and in one cell of its face, in RuSi, RuSi at 1.1 Å, RuSi at 2.4 Å", "HoAs ends, before relaxing and in one cell of its face, in HoAs, HoAs at 2.9 Å", "the potential has no spin, and was given Y in place of Ho"], "other_endings": [], "bonding": "shortest distance across 2.42 Å (As–Ru, the film's atom first); contacts within 1.17 times their covalent radii and 0.7 Å of both atoms' shortest: As–Ru 6.8 per nm² at 2.42–2.84 Å, As–Si 1.1 per nm² at 2.45 Å, Ho–Ru 9.0 per nm² at 2.48–3.62 Å, Ho–Si 6.8 per nm² at 2.78–3.15 Å", "structure": {"cell_A": [[9.402, 0.0, 0.0], [0.0, 9.402, 0.0], [0.0, 0.0, 46.08]], "symbols": "Ru Si Si Ru Ru Si Si Ru Ru Si Si Ru Ru Si Si Ru Ru Si Si Ru Ru Si Si Ru Ru Si Si Ru Ru Si Si Ru Ru Si Si Ru Ru Si Si Ru Ru Si Si Ru Ru Si Si Ru Ru Si Si Ru Ru Si Si Ru Ru Si Si Ru Ru Si Si Ru Ru Si Si Ru Ru Si Si Ru Ru Si Si Ru Ru Si Si Ru Ru Si Si Ru Ru Si Si Ru Ru Si Si Ru Ru Si Si Ru Ru Si Si Ru Ru Si Si Ru Ru Si Si Ru Ru Si Si Ru Ru Si Si Ru Ru Si Si Ru Ru Si Si Ru Ru Si Si Ru Ru Si Si Ru Ru Si Si Ru Ru Si Si Ru Ru Si Si Ru Ru Si Si Ru Ru Si Si Ru Ru Si Si Ru Ru Si Si Ru Ho As Ho As Ho As Ho As Ho As Ho As Ho As Ho As Ho As Ho As Ho As Ho As Ho As Ho As Ho As Ho As Ho As Ho As Ho As Ho As", "substrate_atoms": 160, "positions_from_the_learned_potential_A": [[0.49, 2.01, 6.65], [2.88, 2.8, 6.69], [0.42, 4.34, 7.38], [2.85, 0.48, 7.54], [1.84, 2.91, 8.87], [4.28, 1.94, 8.88], [1.95, 0.43, 9.75], [4.15, 4.15, 9.89], [0.55, 1.79, 11.11], [2.77, 2.77, 11.26], [0.41, 4.29, 12.08], [2.92, 0.56, 12.23], [1.79, 2.92, 13.45], [4.29, 1.94, 13.61], [1.94, 0.41, 14.43], [4.14, 4.14, 14.58], [0.56, 1.79, 15.8], [2.76, 2.76, 15.96], [0.41, 4.29, 16.78], [2.92, 0.56, 16.93], [1.79, 2.92, 18.15], [4.29, 1.94, 18.31], [1.94, 0.41, 19.13], [4.14, 4.14, 19.28], [0.56, 1.79, 20.51], [2.76, 2.76, 20.66], [0.41, 4.29, 21.48], [2.92, 0.56, 21.64], [1.79, 2.92, 22.86], [4.29, 1.94, 23.01], [1.95, 0.42, 23.82], [4.14, 4.14, 23.96], [0.57, 1.79, 25.19], [2.76, 2.77, 25.35], [0.41, 4.27, 26.18], [2.91, 0.58, 26.36], [1.76, 2.89, 27.57], [4.24, 1.98, 27.8], [1.65, 0.53, 28.42], [4.11, 4.3, 28.61], [0.49, 6.71, 6.65], [2.88, 7.5, 6.69], [0.42, 9.04, 7.38], [2.85, 5.18, 7.54], [1.84, 7.62, 8.87], [4.28, 6.64, 8.88], [1.95, 5.13, 9.75], [4.15, 8.85, 9.89], [0.55, 6.49, 11.11], [2.77, 7.47, 11.26], [0.41, 8.99, 12.08], [2.92, 5.27, 12.23], [1.79, 7.62, 13.45], [4.29, 6.64, 13.61], [1.94, 5.11, 14.43], [4.14, 8.84, 14.58], [0.56, 6.49, 15.8], [2.76, 7.46, 15.96], [0.41, 8.99, 16.78], [2.92, 5.27, 16.93], [1.79, 7.62, 18.15], [4.29, 6.64, 18.31], [1.94, 5.11, 19.13], [4.14, 8.84, 19.28], [0.56, 6.49, 20.51], [2.76, 7.46, 20.66], [0.41, 8.99, 21.48], [2.92, 5.27, 21.64], [1.79, 7.62, 22.86], [4.29, 6.64, 23.01], [1.93, 5.12, 23.82], [4.14, 8.85, 24.0], [0.58, 6.5, 25.2], [2.79, 7.46, 25.36], [0.52, 8.96, 26.08], [2.88, 5.23, 26.23], [1.89, 7.51, 27.57], [4.21, 6.62, 27.75], [1.76, 5.2, 28.38], [4.26, 8.99, 28.72], [5.19, 2.01, 6.65], [7.59, 2.8, 6.69], [5.12, 4.34, 7.38], [7.55, 0.48, 7.54], [6.54, 2.91, 8.87], [8.98, 1.94, 8.88], [6.65, 0.43, 9.75], [8.85, 4.15, 9.89], [5.25, 1.79, 11.11], [7.47, 2.77, 11.26], [5.11, 4.29, 12.08], [7.62, 0.56, 12.23], [6.49, 2.92, 13.45], [8.99, 1.94, 13.61], [6.64, 0.41, 14.43], [8.84, 4.14, 14.58], [5.27, 1.79, 15.8], [7.46, 2.76, 15.96], [5.11, 4.29, 16.78], [7.62, 0.56, 16.93], [6.49, 2.92, 18.15], [8.99, 1.94, 18.31], [6.64, 0.41, 19.13], [8.84, 4.14, 19.28], [5.27, 1.79, 20.51], [7.46, 2.76, 20.66], [5.11, 4.29, 21.48], [7.62, 0.56, 21.64], [6.49, 2.92, 22.86], [8.99, 1.94, 23.01], [6.61, 0.42, 23.82], [8.85, 4.14, 23.96], [5.23, 1.82, 25.22], [7.43, 2.82, 25.33], [5.07, 4.22, 26.18], [7.53, 0.59, 26.15], [6.52, 2.81, 27.58], [8.94, 1.99, 27.7], [6.57, 0.46, 28.32], [8.76, 4.33, 28.73], [5.19, 6.71, 6.65], [7.59, 7.5, 6.69], [5.12, 9.04, 7.38], [7.55, 5.18, 7.54], [6.54, 7.62, 8.87], [8.98, 6.64, 8.88], [6.65, 5.13, 9.75], [8.85, 8.85, 9.89], [5.25, 6.49, 11.11], [7.47, 7.47, 11.26], [5.11, 8.99, 12.08], [7.62, 5.27, 12.23], [6.49, 7.62, 13.45], [8.99, 6.64, 13.61], [6.64, 5.11, 14.43], [8.84, 8.84, 14.58], [5.27, 6.49, 15.8], [7.46, 7.46, 15.96], [5.11, 8.99, 16.78], [7.62, 5.27, 16.93], [6.49, 7.62, 18.15], [8.99, 6.64, 18.31], [6.64, 5.11, 19.13], [8.84, 8.84, 19.28], [5.27, 6.49, 20.51], [7.46, 7.46, 20.66], [5.11, 8.99, 21.48], [7.62, 5.27, 21.64], [6.49, 7.62, 22.86], [8.99, 6.64, 23.01], [6.63, 5.12, 23.82], [8.85, 8.83, 23.95], [5.26, 6.47, 25.22], [7.45, 7.5, 25.36], [5.11, 8.98, 26.22], [7.62, 5.27, 26.25], [6.45, 7.52, 27.63], [9.03, 6.58, 27.75], [6.38, 5.15, 28.21], [8.89, 8.92, 28.21], [2.34, 0.44, 39.29], [3.29, 7.02, 39.43], [3.29, 7.02, 36.51], [2.34, 0.44, 36.48], [2.36, 0.43, 33.6], [3.26, 7.03, 33.6], [3.17, 6.87, 30.67], [2.55, 0.37, 30.69], [4.22, 4.2, 39.29], [5.17, 1.38, 39.43], [5.17, 1.38, 36.51], [4.22, 4.2, 36.48], [4.2, 4.21, 33.69], [5.19, 1.39, 33.62], [5.25, 1.63, 30.72], [4.22, 4.23, 31.01], [7.98, 2.32, 39.29], [8.93, 8.9, 39.43], [8.93, 8.9, 36.51], [7.98, 2.32, 36.48], [8.02, 2.35, 33.59], [8.92, 8.9, 33.6], [8.92, 8.93, 30.72], [8.06, 2.52, 30.67], [0.46, 6.08, 39.29], [1.41, 3.26, 39.43], [1.41, 3.26, 36.51], [0.46, 6.08, 36.48], [0.45, 6.04, 33.6], [1.41, 3.22, 33.62], [1.53, 3.15, 30.66], [0.36, 5.89, 30.71], [6.1, 7.96, 39.29], [7.05, 5.14, 39.43], [7.05, 5.14, 36.51], [6.1, 7.96, 36.48], [6.08, 8.01, 33.59], [7.03, 5.19, 33.71], [6.91, 5.22, 30.94], [5.99, 8.02, 30.42]], "relaxed_positions_A": [[0.49, 2.01, 6.65], [2.88, 2.8, 6.69], [0.42, 4.34, 7.38], [2.85, 0.48, 7.54], [1.84, 2.91, 8.87], [4.28, 1.94, 8.88], [1.95, 0.43, 9.75], [4.15, 4.15, 9.89], [0.55, 1.79, 11.11], [2.77, 2.77, 11.26], [0.41, 4.29, 12.08], [2.92, 0.56, 12.23], [1.79, 2.92, 13.45], [4.29, 1.94, 13.61], [1.94, 0.41, 14.43], [4.14, 4.14, 14.58], [0.56, 1.79, 15.8], [2.76, 2.76, 15.96], [0.41, 4.29, 16.78], [2.92, 0.56, 16.93], [1.79, 2.92, 18.15], [4.29, 1.94, 18.31], [1.94, 0.41, 19.13], [4.14, 4.14, 19.28], [0.56, 1.79, 20.51], [2.76, 2.76, 20.66], [0.41, 4.29, 21.48], [2.92, 0.56, 21.64], [1.79, 2.92, 22.86], [4.29, 1.94, 23.01], [1.95, 0.42, 23.84], [4.14, 4.13, 23.96], [0.56, 1.79, 25.2], [2.76, 2.78, 25.38], [0.42, 4.28, 26.19], [2.91, 0.57, 26.34], [1.75, 2.87, 27.58], [4.23, 1.95, 27.84], [1.65, 0.48, 28.42], [4.12, 4.28, 28.64], [0.49, 6.71, 6.65], [2.88, 7.5, 6.69], [0.42, 9.04, 7.38], [2.85, 5.18, 7.54], [1.84, 7.62, 8.87], [4.28, 6.64, 8.88], [1.95, 5.13, 9.75], [4.15, 8.85, 9.89], [0.55, 6.49, 11.11], [2.77, 7.47, 11.26], [0.41, 8.99, 12.08], [2.92, 5.27, 12.23], [1.79, 7.62, 13.45], [4.29, 6.64, 13.61], [1.94, 5.11, 14.43], [4.14, 8.84, 14.58], [0.56, 6.49, 15.8], [2.76, 7.46, 15.96], [0.41, 8.99, 16.78], [2.92, 5.27, 16.93], [1.79, 7.62, 18.15], [4.29, 6.64, 18.31], [1.94, 5.11, 19.13], [4.14, 8.84, 19.28], [0.56, 6.49, 20.51], [2.76, 7.46, 20.66], [0.41, 8.99, 21.48], [2.92, 5.27, 21.64], [1.79, 7.62, 22.86], [4.29, 6.64, 23.01], [1.94, 5.11, 23.84], [4.13, 8.83, 23.99], [0.56, 6.49, 25.19], [2.77, 7.47, 25.38], [0.5, 8.98, 26.13], [2.89, 5.23, 26.24], [1.84, 7.5, 27.57], [4.19, 6.59, 27.79], [1.78, 5.16, 28.41], [4.24, 8.95, 28.76], [5.19, 2.01, 6.65], [7.59, 2.8, 6.69], [5.12, 4.34, 7.38], [7.55, 0.48, 7.54], [6.54, 2.91, 8.87], [8.98, 1.94, 8.88], [6.65, 0.43, 9.75], [8.85, 4.15, 9.89], [5.25, 1.79, 11.11], [7.47, 2.77, 11.26], [5.11, 4.29, 12.08], [7.62, 0.56, 12.23], [6.49, 2.92, 13.45], [8.99, 1.94, 13.61], [6.64, 0.41, 14.43], [8.84, 4.14, 14.58], [5.27, 1.79, 15.8], [7.46, 2.76, 15.96], [5.11, 4.29, 16.78], [7.62, 0.56, 16.93], [6.49, 2.92, 18.15], [8.99, 1.94, 18.31], [6.64, 0.41, 19.13], [8.84, 4.14, 19.28], [5.27, 1.79, 20.51], [7.46, 2.76, 20.66], [5.11, 4.29, 21.48], [7.62, 0.56, 21.64], [6.49, 2.92, 22.86], [8.99, 1.94, 23.01], [6.62, 0.41, 23.83], [8.85, 4.14, 23.97], [5.23, 1.8, 25.19], [7.42, 2.81, 25.34], [5.1, 4.26, 26.18], [7.57, 0.6, 26.18], [6.48, 2.82, 27.54], [8.95, 1.97, 27.76], [6.51, 0.47, 28.31], [8.73, 4.28, 28.79], [5.19, 6.71, 6.65], [7.59, 7.5, 6.69], [5.12, 9.04, 7.38], [7.55, 5.18, 7.54], [6.54, 7.62, 8.87], [8.98, 6.64, 8.88], [6.65, 5.13, 9.75], [8.85, 8.85, 9.89], [5.25, 6.49, 11.11], [7.47, 7.47, 11.26], [5.11, 8.99, 12.08], [7.62, 5.27, 12.23], [6.49, 7.62, 13.45], [8.99, 6.64, 13.61], [6.64, 5.11, 14.43], [8.84, 8.84, 14.58], [5.27, 6.49, 15.8], [7.46, 7.46, 15.96], [5.11, 8.99, 16.78], [7.62, 5.27, 16.93], [6.49, 7.62, 18.15], [8.99, 6.64, 18.31], [6.64, 5.11, 19.13], [8.84, 8.84, 19.28], [5.27, 6.49, 20.51], [7.46, 7.46, 20.66], [5.11, 8.99, 21.48], [7.62, 5.27, 21.64], [6.49, 7.62, 22.86], [8.99, 6.64, 23.01], [6.64, 5.12, 23.84], [8.84, 8.83, 23.96], [5.26, 6.49, 25.2], [7.45, 7.5, 25.38], [5.11, 8.98, 26.22], [7.62, 5.28, 26.27], [6.43, 7.53, 27.61], [9.04, 6.53, 27.81], [6.41, 5.12, 28.27], [8.83, 8.89, 28.26], [2.38, 0.4, 39.27], [3.33, 6.98, 39.41], [3.33, 6.98, 36.5], [2.38, 0.4, 36.47], [2.4, 0.38, 33.61], [3.3, 7.0, 33.6], [3.2, 6.82, 30.69], [2.57, 0.34, 30.69], [4.26, 4.16, 39.27], [5.21, 1.34, 39.41], [5.21, 1.34, 36.5], [4.26, 4.16, 36.47], [4.23, 4.17, 33.71], [5.24, 1.33, 33.61], [5.27, 1.62, 30.73], [4.23, 4.19, 31.05], [8.03, 2.28, 39.27], [8.97, 8.86, 39.41], [8.97, 8.86, 36.5], [8.03, 2.28, 36.47], [8.06, 2.29, 33.61], [8.96, 8.86, 33.59], [8.94, 8.9, 30.74], [8.11, 2.48, 30.72], [0.5, 6.04, 39.27], [1.45, 3.22, 39.41], [1.45, 3.22, 36.5], [0.5, 6.04, 36.47], [0.49, 6.01, 33.62], [1.45, 3.17, 33.64], [1.55, 3.17, 30.73], [0.35, 5.85, 30.75], [6.14, 7.92, 39.27], [7.09, 5.1, 39.41], [7.09, 5.1, 36.5], [6.14, 7.92, 36.47], [6.11, 7.97, 33.62], [7.07, 5.16, 33.74], [6.92, 5.12, 31.01], [6.02, 7.94, 30.39]], "largest_force_eV_per_A": 0.062}, "notes_on_the_results": {"warnings": ["Alone, the slab of RuSi has states deep in its gap, as a face that isn't fully reconstructed does. Its bare levels, the dipole and the work may therefore be far from a real surface's, and so may the line-up where the crystals hardly bond.", "The Fermi level has reached r²SCAN's own valence band, whose carriers hold it back, so the barriers are less sure. The edges are read just behind the relaxed atoms.", "HoAs has few states at its Fermi level, which its faces, strain or doping can therefore move, and it's calculated without spin–orbit coupling. On this k-mesh its slab shows a gap of 0.31 eV, within which that level is unsure, and the standard errors allow half of it."]}, "run_times": ["structure search with the learned potential PET-MAD and D3 (200 atoms): 359 s on 16 vCPUs (AMD EPYC).", "r²SCAN+rVV10 potentials and edges of a bulk crystal in our DFT code (8 atoms): 6 s on 16 vCPUs (AMD EPYC).", "HSE06 band edges of a bulk crystal in our DFT code (8 atoms): 9 s on 16 vCPUs (AMD EPYC).", "r²SCAN+rVV10 relaxation of a slab in our DFT code, 3 runs (40 to 200 atoms): 44 to 690 s each on 16 vCPUs (AMD EPYC).", "r²SCAN+rVV10 single point of a slab in our DFT code (200 atoms): 528 s on 60 vCPUs (AMD EPYC).", "r²SCAN+rVV10 single point of a slab in our DFT code, 2 runs (40 to 160 atoms): 56 to 159 s each on 16 vCPUs (AMD EPYC)."]}